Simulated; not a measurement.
{"material": "R-3m RbTbSe₂(10-14) on F-43m TiPtSn(110)", "family": "junctions of semiconductors and insulators", "design": {"substrate": "TiPtSn", "film": "RbTbSe2", "fit": 1}, "method": "One abrupt interface between two stoichiometric slabs in vacuum, at 0 K, with the film strained to the substrate. Indices are on the axes of each space group's standard setting. Each crystal was relaxed beforehand in r²SCAN+rVV10 in VASP. The learned potential PET-MAD ranked its faces and endings, and with D3 chose the arrangement, and but for magnetic metals and some other magnets set the film's thinning and inner displacements and each slab's far face, which DFT holds as they are. r²SCAN+rVV10 in our DFT code (PAW, 480 eV, dipole correction) relaxed up to 6 Å on each side of the interface, and the same atoms of each slab alone, for up to three pairs of endings. The values are those of the pair with the highest work of separation less the cost of its two cuts, which is the potential's less what the bare slabs gain in DFT. Band edges are those of the unstrained bulk crystals in HSE06, plus any spin–orbit shift from r²SCAN in VASP, lined up by the atoms' potentials in each slab's middle, and followed to the interface along any field there.", "check_against_measurements": {"summary": "The valence offsets were compared with published measurements on 103 pairs, whatever face was measured, and the conduction offsets on 40, many of them derived from measured gaps. They were 0.91 and 0.93 eV off (root mean square). Half of the valence offsets were within 0.38 eV, but 19 missed by over 1 eV, and the worst by 3.9 eV. Sorted afterwards, those with a face that is said to be made neutral by a partly filled plane, or with a warning of a field, did no better than predicting no change, and those with a gap of over 6 eV were about 1.2 eV off. The work and the dipole are unchecked. About a fifth of the library was added after this comparison: most of its magnets, ordered alloys and semimetals, every crystal of over 24 atoms, and those with Pr, Nd or a noble gas.", "properties": {"valence offset": {"bar": "missed, with a mean error in a change of 0.92 eV, against a bar of 0.35 and 1.76 for predicting no change", "least_change_taken_as_resolved": "0.95 eV"}, "conduction offset": {"bar": "missed, with a mean error in a change of 0.70 eV, against a bar of 0.35 and 1.42 for predicting no change", "least_change_taken_as_resolved": "0.95 eV"}}}, "known_limit": "Where our DFT code holds a lanthanide's 4f shell in the core, it uses pslibrary's PAW files with an added f projector. That projector was set by agreement with VASP, so a repeat in VASP isn't wholly independent. Our DFT code often warns that a k-mesh, which is shifted off Γ, lacks the crystal's symmetry. For 107 bulk crystals with that warning, the HSE06 gaps were within 0.1 eV of VASP's. Its effect on the slabs is untested.", "warnings": ["The 4f electrons of Tb are held in the core, as for a trivalent atom, by pslibrary's PAW files with an added f projector that was set by agreement with VASP.", "Nothing tests how far the two crystals would react in time, or whether this interface could be grown. Other faces, endings or oxygen contents can give very different values."], "caution": "Some of these results are doubtful; see the notes after them.", "substrate": {"formula": "TiPtSn", "space_group": "F-43m", "lattice_lengths_A": [6.178, 6.178, 6.178], "face": "(110)", "cells_in_the_ending": 1, "outer_planes_before_relaxing": "TiPtSn, TiPtSn at 2.2 Å", "on_the_relaxed_bare_face": "each element's outermost atom lies at a depth of 0.0 Å for Sn, 0.4 Å for Ti and 0.4 Å for Pt", "hse06_gap_eV": 1.21, "r2scan_rvv10_gap_without_spin_orbit_coupling_eV": 0.99, "spin_orbit_coupling_included": true, "bare_ionisation_energy_eV": 4.86, "bare_electron_affinity_eV": 3.65}, "film": {"formula": "RbTbSe2", "space_group": "R-3m", "lattice_lengths_A": [4.215, 4.215, 23.7], "face": "(10-14)", "cells_in_the_ending": 1, "outer_planes_before_relaxing": "RbTbSe, Se at 0.4 Å", "on_the_relaxed_bare_face": "each element's outermost atom lies at a depth of 0.0 Å for Rb, 0.0 Å for Se and 0.5 Å for Tb", "note": "The lattice lengths are the unstrained crystal's, and the bare levels the strained film's.", "hse06_gap_eV": 2.54, "r2scan_rvv10_gap_without_spin_orbit_coupling_eV": 2.22, "spin_orbit_coupling_included": true, "bare_ionisation_energy_eV": 4.9, "bare_electron_affinity_eV": 2.37}, "fit": "2 cells of RbTbSe₂(10-14) on 3 of TiPtSn(110), with [1-210] along [1-10], in 81.0 Å² and 147 atoms; the film is strained by +3.6% and −0.1% in the plane and −0.4% along its normal", "values": {"valence_offset_eV": -1.35, "conduction_offset_eV": -0.01, "work_of_separation_J_per_m2": 1.03, "shortest_distance_across_A": 2.61, "interface_dipole_eV": -1.3, "alignment": "between types I and II, as the two conduction edges are nearly level"}, "standard_errors": {}, "definitions": {"valence_offset_eV": "The film's valence edge less the substrate's.", "conduction_offset_eV": "The film's conduction edge less the substrate's.", "work_of_separation_J_per_m2": "The energy to part the interface into two relaxed slabs, with the film still strained.", "shortest_distance_across_A": "The shortest distance between an atom of the substrate and one of the film.", "interface_dipole_eV": "How far joining raises the film's levels against the substrate's, from where a common vacuum level puts them."}, "search": ["the learned potential PET-MAD, with D3's dispersion, relaxed 32 placings, and has a work of separation of 1.15 J/m² for this one", "TiPtSn ends, before relaxing and in one cell of its face, in TiPtSn, TiPtSn at 2.2 Å", "RbTbSe₂ ends, before relaxing and in one cell of its face, in RbTbSe, Se at 0.4 Å", "the potential has no spin, and was given Y in place of Tb"], "other_endings": [], "bonding": "shortest distance across 2.61 Å (Se–Ti, the film's atom first); contacts within 1.17 times their covalent radii and 0.7 Å of both atoms' shortest: Se–Ti 3.7 per nm² at 2.61–2.79 Å, Se–Sn 1.2 per nm² at 2.86 Å, Tb–Pt 2.5 per nm² at 2.96–3.17 Å, Rb–Pt 1.2 per nm² at 3.19 Å, Tb–Sn 2.5 per nm² at 3.36–3.38 Å, Rb–Sn 2.5 per nm² at 3.79 Å", "structure": {"cell_A": [[4.369, 0.0, 0.0], [0.0, 18.535, 0.0], [0.0, 0.0, 53.76]], "symbols": "Ti Pt Sn Ti Pt Sn Ti Pt Sn Ti Pt Sn Ti Pt Sn Ti Pt Sn Ti Pt Sn Ti Pt Sn Ti Pt Sn Ti Pt Sn Ti Pt Sn Ti Pt Sn Ti Pt Sn Ti Pt Sn Ti Pt Sn Ti Pt Sn Ti Pt Sn Ti Pt Sn Ti Pt Sn Ti Pt Sn Ti Pt Sn Ti Pt Sn Ti Pt Sn Ti Pt Sn Ti Pt Sn Ti Pt Sn Ti Pt Sn Ti Pt Sn Ti Pt Sn Ti Pt Sn Ti Pt Sn Ti Pt Sn Ti Pt Sn Se Rb Tb Se Se Rb Tb Se Se Rb Tb Se Se Rb Tb Se Se Rb Tb Se Se Rb Tb Se Se Rb Tb Se Se Rb Tb Se Se Rb Tb Se Se Rb Tb Se Se Rb Tb Se Se Rb Tb Se", "substrate_atoms": 99, "positions_from_the_learned_potential_A": [[0.0, 18.39, 6.98], [2.19, 4.55, 6.98], [0.0, 2.91, 6.63], [2.19, 3.08, 8.98], [4.37, 1.53, 9.02], [2.18, 0.02, 9.06], [0.0, 18.53, 11.21], [2.18, 4.63, 11.2], [4.37, 3.09, 11.19], [2.18, 3.09, 13.37], [4.37, 1.54, 13.37], [2.18, 0.0, 13.37], [0.0, 6.18, 15.56], [2.18, 4.63, 15.56], [0.0, 3.09, 15.56], [2.18, 3.09, 17.74], [0.0, 1.54, 17.74], [2.18, 0.0, 17.74], [0.0, 0.0, 19.93], [2.18, 4.63, 19.93], [0.0, 3.09, 19.93], [2.18, 3.09, 22.11], [0.0, 1.54, 22.11], [2.18, 0.0, 22.11], [4.37, 0.01, 24.29], [2.18, 4.62, 24.29], [4.37, 3.08, 24.3], [2.18, 3.13, 26.48], [4.36, 1.57, 26.53], [2.18, 0.05, 26.42], [4.36, 18.43, 28.58], [2.18, 4.79, 28.5], [4.36, 3.27, 28.6], [0.0, 6.03, 6.98], [2.19, 10.73, 6.98], [0.0, 9.09, 6.63], [2.19, 9.26, 8.98], [4.37, 7.71, 9.02], [2.18, 6.2, 9.06], [0.0, 6.18, 11.21], [2.18, 10.81, 11.2], [4.37, 9.26, 11.19], [2.18, 9.27, 13.37], [4.37, 7.72, 13.37], [2.18, 6.18, 13.37], [0.0, 12.36, 15.56], [2.18, 10.81, 15.56], [0.0, 9.27, 15.56], [2.18, 9.27, 17.74], [0.0, 7.72, 17.74], [2.18, 6.18, 17.74], [0.0, 6.18, 19.93], [2.18, 10.81, 19.93], [0.0, 9.27, 19.93], [2.18, 9.27, 22.11], [0.0, 7.72, 22.11], [2.18, 6.18, 22.11], [0.0, 6.17, 24.26], [2.18, 10.83, 24.29], [0.0, 9.3, 24.25], [2.19, 9.28, 26.41], [0.0, 7.73, 26.38], [2.19, 6.26, 26.38], [4.37, 6.29, 28.74], [2.19, 10.74, 28.49], [0.01, 9.18, 28.58], [0.0, 12.21, 6.98], [2.19, 16.91, 6.98], [0.0, 15.27, 6.63], [2.19, 15.44, 8.98], [4.37, 13.89, 9.02], [2.18, 12.38, 9.06], [0.0, 12.36, 11.21], [2.18, 16.99, 11.2], [4.37, 15.44, 11.19], [2.18, 15.45, 13.37], [4.37, 13.9, 13.37], [2.18, 12.36, 13.37], [0.0, 18.54, 15.56], [2.18, 16.99, 15.56], [0.0, 15.45, 15.56], [2.18, 15.45, 17.74], [0.0, 13.9, 17.74], [2.18, 12.36, 17.74], [0.0, 12.36, 19.93], [2.18, 16.99, 19.93], [0.0, 15.45, 19.93], [2.18, 15.45, 22.11], [0.0, 13.9, 22.11], [2.18, 12.36, 22.11], [0.0, 12.38, 24.29], [2.18, 16.99, 24.29], [4.37, 15.45, 24.3], [2.18, 15.45, 26.52], [4.37, 13.9, 26.48], [2.18, 12.42, 26.45], [0.0, 12.15, 28.72], [2.18, 17.06, 28.58], [4.37, 15.33, 28.76], [2.17, 16.41, 47.13], [4.36, 4.35, 47.13], [4.36, 18.18, 46.67], [2.18, 1.63, 46.7], [4.36, 18.27, 43.93], [2.18, 15.54, 43.85], [2.18, 1.72, 43.84], [4.36, 3.62, 43.63], [2.18, 1.62, 40.95], [4.36, 17.46, 40.73], [4.36, 3.56, 40.73], [2.18, 14.76, 40.52], [4.36, 3.54, 37.85], [2.18, 0.83, 37.63], [2.18, 14.74, 37.63], [4.36, 16.67, 37.42], [2.18, 14.68, 34.81], [4.36, 2.66, 34.51], [4.36, 16.63, 34.65], [2.17, 0.06, 34.25], [4.36, 16.3, 31.94], [2.18, 13.89, 31.43], [2.17, 17.95, 31.37], [4.36, 1.34, 30.74], [2.17, 7.15, 47.13], [4.36, 13.62, 47.13], [4.36, 8.91, 46.67], [2.18, 10.9, 46.7], [4.36, 9.0, 43.93], [2.18, 6.27, 43.85], [2.18, 10.99, 43.84], [4.36, 12.89, 43.63], [2.18, 10.89, 40.95], [4.36, 8.19, 40.73], [4.36, 12.83, 40.73], [2.18, 5.49, 40.52], [4.36, 12.81, 37.85], [2.18, 10.1, 37.63], [2.18, 5.47, 37.63], [4.36, 7.4, 37.42], [2.18, 5.4, 34.75], [4.36, 12.0, 34.57], [4.36, 7.35, 34.43], [2.18, 9.24, 34.14], [4.36, 7.23, 31.39], [2.19, 4.41, 31.64], [2.17, 9.43, 31.19], [4.36, 11.4, 31.33]], "relaxed_positions_A": [[0.0, 18.39, 6.98], [2.19, 4.55, 6.98], [0.0, 2.91, 6.63], [2.19, 3.08, 8.98], [4.37, 1.53, 9.02], [2.18, 0.02, 9.06], [0.0, 18.53, 11.21], [2.18, 4.63, 11.2], [4.37, 3.09, 11.19], [2.18, 3.09, 13.37], [4.37, 1.54, 13.37], [2.18, 0.0, 13.37], [0.0, 6.18, 15.56], [2.18, 4.63, 15.56], [0.0, 3.09, 15.56], [2.18, 3.09, 17.74], [0.0, 1.54, 17.74], [2.18, 0.0, 17.74], [0.0, 0.0, 19.93], [2.18, 4.63, 19.93], [0.0, 3.09, 19.93], [2.18, 3.09, 22.11], [0.0, 1.54, 22.11], [2.18, 0.0, 22.11], [4.37, 0.01, 24.32], [2.18, 4.62, 24.29], [4.37, 3.09, 24.31], [2.18, 3.12, 26.53], [4.37, 1.6, 26.54], [2.18, 0.06, 26.46], [4.37, 18.43, 28.61], [2.18, 4.83, 28.54], [4.37, 3.29, 28.63], [0.0, 6.03, 6.98], [2.19, 10.73, 6.98], [0.0, 9.09, 6.63], [2.19, 9.26, 8.98], [4.37, 7.71, 9.02], [2.18, 6.2, 9.06], [0.0, 6.18, 11.21], [2.18, 10.81, 11.2], [4.37, 9.26, 11.19], [2.18, 9.27, 13.37], [4.37, 7.72, 13.37], [2.18, 6.18, 13.37], [0.0, 12.36, 15.56], [2.18, 10.81, 15.56], [0.0, 9.27, 15.56], [2.18, 9.27, 17.74], [0.0, 7.72, 17.74], [2.18, 6.18, 17.74], [0.0, 6.18, 19.93], [2.18, 10.81, 19.93], [0.0, 9.27, 19.93], [2.18, 9.27, 22.11], [0.0, 7.72, 22.11], [2.18, 6.18, 22.11], [-0.0, 6.17, 24.27], [2.18, 10.82, 24.28], [0.0, 9.29, 24.25], [2.18, 9.27, 26.44], [-0.0, 7.74, 26.38], [2.18, 6.26, 26.41], [4.37, 6.3, 28.83], [2.19, 10.76, 28.47], [0.0, 9.15, 28.62], [0.0, 12.21, 6.98], [2.19, 16.91, 6.98], [0.0, 15.27, 6.63], [2.19, 15.44, 8.98], [4.37, 13.89, 9.02], [2.18, 12.38, 9.06], [0.0, 12.36, 11.21], [2.18, 16.99, 11.2], [4.37, 15.44, 11.19], [2.18, 15.45, 13.37], [4.37, 13.9, 13.37], [2.18, 12.36, 13.37], [0.0, 18.54, 15.56], [2.18, 16.99, 15.56], [0.0, 15.45, 15.56], [2.18, 15.45, 17.74], [0.0, 13.9, 17.74], [2.18, 12.36, 17.74], [0.0, 12.36, 19.93], [2.18, 16.99, 19.93], [0.0, 15.45, 19.93], [2.18, 15.45, 22.11], [0.0, 13.9, 22.11], [2.18, 12.36, 22.11], [0.0, 12.36, 24.29], [2.18, 17.01, 24.3], [4.37, 15.46, 24.3], [2.18, 15.44, 26.5], [4.37, 13.87, 26.46], [2.18, 12.41, 26.43], [0.0, 12.19, 28.63], [2.18, 17.04, 28.6], [4.37, 15.39, 28.71], [2.17, 16.38, 47.15], [4.36, 4.32, 47.15], [4.35, 18.15, 46.69], [2.17, 1.6, 46.72], [4.36, 18.24, 43.95], [2.18, 15.51, 43.86], [2.17, 1.69, 43.86], [4.36, 3.59, 43.65], [2.17, 1.59, 40.96], [4.36, 17.43, 40.75], [4.36, 3.53, 40.75], [2.18, 14.72, 40.53], [4.36, 3.51, 37.87], [2.18, 0.8, 37.65], [2.18, 14.71, 37.65], [4.36, 16.64, 37.44], [2.18, 14.65, 34.82], [4.36, 2.64, 34.55], [4.36, 16.6, 34.65], [2.18, 0.04, 34.29], [4.36, 16.3, 31.93], [2.18, 13.88, 31.41], [2.18, 17.99, 31.4], [4.36, 1.38, 30.76], [2.17, 7.11, 47.15], [4.36, 13.59, 47.15], [4.35, 8.88, 46.69], [2.17, 10.87, 46.72], [4.36, 8.97, 43.95], [2.18, 6.24, 43.86], [2.17, 10.96, 43.86], [4.36, 12.85, 43.65], [2.17, 10.86, 40.96], [4.36, 8.16, 40.75], [4.36, 12.79, 40.75], [2.18, 5.46, 40.53], [4.36, 12.77, 37.87], [2.18, 10.07, 37.65], [2.18, 5.44, 37.65], [4.36, 7.37, 37.44], [2.18, 5.36, 34.78], [4.36, 11.98, 34.51], [4.36, 7.3, 34.47], [2.18, 9.21, 34.11], [4.36, 7.03, 31.52], [2.18, 4.24, 31.68], [2.18, 9.13, 31.19], [4.36, 11.31, 31.19]], "largest_force_eV_per_A": 0.049}, "notes_on_the_results": {"warnings": ["Alone, the slab of TiPtSn has states deep in its gap, as a face that isn't fully reconstructed does. Its bare levels, the dipole and the work may therefore be far from a real surface's, and so may the line-up where the crystals hardly bond.", "The joined cell has next to no gap in r²SCAN, so the offsets depend on how the states there are filled."]}, "run_times": ["structure search with the learned potential PET-MAD and D3 (147 atoms): 167 s on 16 vCPUs (AMD EPYC).", "r²SCAN+rVV10 potentials and edges of a bulk crystal in our DFT code, 2 runs (3 to 4 atoms): 5 to 6 s each on 16 vCPUs (AMD EPYC).", "HSE06 band edges of a bulk crystal in our DFT code (3 atoms): 8 s on 16 vCPUs (AMD EPYC).", "HSE06 band edges of a bulk crystal in our DFT code (4 atoms): 34 s on 16 vCPUs (AMD EPYC).", "r²SCAN+rVV10 relaxation of a slab in our DFT code, 3 runs (48 to 147 atoms): 83 to 1,218 s each on 16 vCPUs (Intel Xeon).", "r²SCAN+rVV10 single point of a slab in our DFT code, 3 runs (48 to 147 atoms): 100 to 456 s each on 16 vCPUs (Intel Xeon)."]}